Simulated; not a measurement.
{"material": "I-42d ZnSnAs₂(110) on P6₃/mmc MoS₂(0001)", "family": "junctions of semiconductors and insulators", "design": {"substrate": "MoS2", "film": "ZnSnAs2", "fit": 1}, "method": "One abrupt interface between two stoichiometric slabs in vacuum, at 0 K, with the film strained to the substrate. Indices are on the axes of each space group's standard setting. Each crystal was relaxed beforehand in r²SCAN+rVV10 in VASP. The learned potential PET-MAD ranked its faces and endings, and with D3 chose the arrangement, and but for magnetic metals and some other magnets set the film's thinning and inner displacements and each slab's far face, which DFT holds as they are. r²SCAN+rVV10 in our DFT code (PAW, 480 eV, dipole correction) relaxed up to 6 Å on each side of the interface, and the same atoms of each slab alone, for up to three pairs of endings. The values are those of the pair with the highest work of separation less the cost of its two cuts, which is the potential's less what the bare slabs gain in DFT. Band edges are those of the unstrained bulk crystals in HSE06, plus any spin–orbit shift from r²SCAN in VASP, lined up by the atoms' potentials in each slab's middle, and followed to the interface along any field there.", "check_against_measurements": {"summary": "The valence offsets were compared with published measurements on 103 pairs, whatever face was measured, and the conduction offsets on 40, many of them derived from measured gaps. They were 0.91 and 0.93 eV off (root mean square). Half of the valence offsets were within 0.38 eV, but 19 missed by over 1 eV, and the worst by 3.9 eV. Sorted afterwards, those with a face that is said to be made neutral by a partly filled plane, or with a warning of a field, did no better than predicting no change, and those with a gap of over 6 eV were about 1.2 eV off. The work and the dipole are unchecked. About a fifth of the library was added after this comparison: most of its magnets, ordered alloys and semimetals, every crystal of over 24 atoms, and those with Pr, Nd or a noble gas.", "properties": {"valence offset": {"bar": "missed, with a mean error in a change of 0.92 eV, against a bar of 0.35 and 1.76 for predicting no change", "least_change_taken_as_resolved": "0.95 eV"}, "conduction offset": {"bar": "missed, with a mean error in a change of 0.70 eV, against a bar of 0.35 and 1.42 for predicting no change", "least_change_taken_as_resolved": "0.95 eV"}}}, "known_limit": "Our DFT code often warns that a k-mesh, which is shifted off Γ, lacks the crystal's symmetry. For 107 bulk crystals with that warning, the HSE06 gaps were within 0.1 eV of VASP's. Its effect on the slabs is untested.", "warnings": ["Nothing tests how far the two crystals would react in time, or whether this interface could be grown. Other faces, endings or oxygen contents can give very different values."], "substrate": {"formula": "MoS2", "space_group": "P6_3/mmc", "lattice_lengths_A": [3.175, 3.175, 12.402], "face": "(0001)", "cells_in_the_ending": 1, "outer_planes_before_relaxing": "S, Mo at 1.6 Å", "on_the_relaxed_bare_face": "each element's outermost atom lies at a depth of 0.0 Å for S and 1.6 Å for Mo", "hse06_gap_eV": 1.45, "r2scan_rvv10_gap_without_spin_orbit_coupling_eV": 1.01, "spin_orbit_coupling_included": true, "bare_ionisation_energy_eV": 5.73, "bare_electron_affinity_eV": 4.29}, "film": {"formula": "ZnSnAs2", "space_group": "I-42d", "lattice_lengths_A": [5.851, 5.851, 11.709], "face": "(110)", "cells_in_the_ending": 1, "outer_planes_before_relaxing": "ZnSnAs₂, ZnSnAs₂ at 2.2 Å", "on_the_relaxed_bare_face": "each element's outermost atom lies at a depth of 0.0 Å for As, 0.7 Å for Sn and 0.8 Å for Zn", "note": "The lattice lengths are the unstrained crystal's, and the bare levels the strained film's.", "hse06_gap_eV": 0.64, "r2scan_rvv10_gap_without_spin_orbit_coupling_eV": 0.35, "spin_orbit_coupling_included": true, "bare_ionisation_energy_eV": 5.12, "bare_electron_affinity_eV": 4.47}, "fit": "2 cells of ZnSnAs₂(110) on 11 of MoS₂(0001), with [1-10] along [5-4-10], in 96.0 Å² and 220 atoms; the film is strained by +2.8% and −3.6% in the plane and +0.8% along its normal", "values": {"valence_offset_eV": 0.5, "conduction_offset_eV": -0.31, "work_of_separation_J_per_m2": 0.26, "shortest_distance_across_A": 3.21, "interface_dipole_eV": -0.12, "alignment": "straddling (type I), with the lower conduction edge in ZnSnAs₂ and the higher valence edge in ZnSnAs₂"}, "standard_errors": {}, "definitions": {"valence_offset_eV": "The film's valence edge less the substrate's.", "conduction_offset_eV": "The film's conduction edge less the substrate's.", "work_of_separation_J_per_m2": "The energy to part the interface into two relaxed slabs, with the film still strained.", "shortest_distance_across_A": "The shortest distance between an atom of the substrate and one of the film.", "interface_dipole_eV": "How far joining raises the film's levels against the substrate's, from where a common vacuum level puts them."}, "search": ["the learned potential PET-MAD, with D3's dispersion, relaxed 32 placings, and has a work of separation of 0.27 J/m² for this one", "MoS₂ ends, before relaxing and in one cell of its face, in S, Mo at 1.6 Å", "ZnSnAs₂ ends, before relaxing and in one cell of its face, in ZnSnAs₂, ZnSnAs₂ at 2.2 Å"], "other_endings": [], "bonding": "shortest distance across 3.21 Å (As–S, the film's atom first); contacts within 1.17 times their covalent radii and 0.7 Å of both atoms' shortest: none", "structure": {"cell_A": [[-1.587, 8.248, 0.0], [-11.112, -2.749, 0.0], [0.0, 0.0, 60.48]], "symbols": "S Mo S S Mo S S Mo S S Mo S S Mo S S Mo S S Mo S S Mo S S Mo S S Mo S S Mo S S Mo S S Mo S S Mo S S Mo S S Mo S S Mo S S Mo S S Mo S S Mo S S Mo S S Mo S S Mo S S Mo S S Mo S S Mo S S Mo S S Mo S S Mo S S Mo S S Mo S S Mo S S Mo S S Mo S S Mo S S Mo S S Mo S S Mo S S Mo S S Mo S S Mo S S Mo S S Mo S S Mo S As Zn Sn As As Zn Sn As As Zn Sn As As Zn Sn As As Zn Sn As As Zn Sn As As Zn Sn As As Zn Sn As As Zn Sn As As Zn Sn As As Zn Sn As As Zn Sn As As Zn Sn As As Zn Sn As As Zn Sn As As Zn Sn As As Zn Sn As As Zn Sn As As Zn Sn As As Zn Sn As As Zn Sn As As Zn Sn As", "substrate_atoms": 132, "positions_from_the_learned_potential_A": [[-7.94, 0.92, 7.21], [-9.53, 1.83, 8.77], [-7.94, 0.92, 10.32], [-9.52, 1.83, 13.37], [-7.94, 0.92, 14.93], [-9.52, 1.83, 16.48], [-7.94, 0.92, 19.57], [-9.52, 1.83, 21.13], [-7.94, 0.92, 22.68], [-9.53, 1.83, 25.71], [-7.94, 0.92, 27.26], [-9.52, 1.85, 28.82], [-9.53, 3.67, 7.21], [-11.11, 4.58, 8.77], [-9.53, 3.67, 10.32], [-11.11, 4.58, 13.37], [-9.52, 3.67, 14.93], [-11.11, 4.58, 16.48], [-9.52, 3.67, 19.57], [-11.11, 4.58, 21.13], [-9.52, 3.67, 22.68], [-11.12, 4.58, 25.71], [-9.52, 3.67, 27.26], [-11.1, 4.59, 28.8], [-4.76, 0.92, 7.21], [-6.35, 1.83, 8.77], [-4.76, 0.92, 10.32], [-6.35, 1.83, 13.37], [-4.76, 0.92, 14.93], [-6.35, 1.83, 16.48], [-4.76, 0.92, 19.57], [-6.35, 1.83, 21.13], [-4.76, 0.92, 22.68], [-6.35, 1.84, 25.71], [-4.76, 0.93, 27.27], [-6.36, 1.84, 28.81], [-6.35, 3.67, 7.21], [-7.94, 4.58, 8.77], [-6.35, 3.67, 10.32], [-7.94, 4.58, 13.37], [-6.35, 3.67, 14.93], [-7.94, 4.58, 16.48], [-6.35, 3.67, 19.57], [-7.94, 4.58, 21.13], [-6.35, 3.67, 22.68], [-7.93, 4.59, 25.71], [-6.35, 3.67, 27.27], [-7.94, 4.59, 28.83], [-7.94, 6.42, 7.21], [-7.94, -0.92, 8.77], [-7.94, 6.42, 10.32], [-7.94, -0.92, 13.37], [-7.94, 6.42, 14.93], [-7.94, -0.92, 16.48], [-7.94, 6.42, 19.57], [-7.94, -0.92, 21.13], [-7.94, 6.42, 22.68], [-7.93, -0.91, 25.71], [-7.94, 6.42, 27.27], [-7.94, -0.91, 28.83], [-1.59, 0.92, 7.21], [-3.18, 1.83, 8.77], [-1.59, 0.92, 10.32], [-3.17, 1.83, 13.37], [-1.59, 0.92, 14.93], [-3.17, 1.83, 16.48], [-1.59, 0.92, 19.57], [-3.17, 1.83, 21.13], [-1.59, 0.92, 22.68], [-3.17, 1.84, 25.72], [-1.59, 0.92, 27.27], [-3.17, 1.84, 28.83], [-3.18, 3.67, 7.21], [-4.76, 4.58, 8.77], [-3.18, 3.67, 10.32], [-4.76, 4.58, 13.37], [-3.17, 3.67, 14.93], [-4.76, 4.58, 16.48], [-3.17, 3.67, 19.57], [-4.76, 4.58, 21.13], [-3.17, 3.67, 22.68], [-4.76, 4.59, 25.72], [-3.17, 3.67, 27.28], [-4.76, 4.58, 28.83], [-4.76, 6.42, 7.21], [-4.76, -0.92, 8.77], [-4.76, 6.42, 10.32], [-4.76, -0.92, 13.37], [-4.76, 6.42, 14.93], [-4.76, -0.92, 16.48], [-4.76, 6.42, 19.57], [-4.76, -0.92, 21.13], [-4.76, 6.42, 22.68], [-4.76, -0.91, 25.72], [-4.76, 6.42, 27.28], [-4.77, -0.9, 28.82], [-9.53, -1.83, 7.21], [-11.11, -0.92, 8.77], [-9.53, -1.83, 10.32], [-11.11, -0.92, 13.37], [-9.52, -1.83, 14.93], [-11.11, -0.92, 16.48], [-9.52, -1.83, 19.57], [-11.11, -0.92, 21.13], [-9.52, -1.83, 22.68], [-11.12, -0.91, 25.71], [-9.52, -1.83, 27.26], [-11.11, -0.93, 28.82], [-11.11, 0.92, 7.21], [-1.59, 4.58, 8.77], [-11.11, 0.92, 10.32], [-1.59, 4.58, 13.37], [-11.11, 0.92, 14.93], [-1.59, 4.58, 16.48], [-11.11, 0.92, 19.57], [-1.59, 4.58, 21.13], [-11.11, 0.92, 22.68], [-1.59, 4.59, 25.72], [-11.11, 0.92, 27.28], [-1.58, 4.59, 28.84], [-1.59, 6.42, 7.21], [-3.18, 7.33, 8.77], [-1.59, 6.42, 10.32], [-3.17, 7.33, 13.37], [-1.59, 6.42, 14.93], [-3.17, 7.33, 16.48], [-1.59, 6.42, 19.57], [-3.17, 7.33, 21.13], [-1.59, 6.42, 22.68], [-3.18, 7.33, 25.72], [-1.59, 6.42, 27.28], [-3.18, 7.34, 28.84], [-5.06, 1.78, 53.23], [-3.49, -0.05, 52.56], [-4.34, 4.23, 52.58], [-5.95, 6.04, 53.27], [-1.76, 0.59, 51.0], [-7.02, 5.61, 51.07], [-6.31, 1.46, 50.95], [-7.25, -1.02, 50.8], [-5.7, 5.89, 48.97], [-3.93, 4.21, 48.81], [-3.13, 0.1, 48.84], [-4.95, 1.95, 48.74], [-7.32, -0.8, 46.85], [-1.54, 6.96, 46.77], [-7.1, 5.59, 46.77], [-1.72, 0.39, 46.66], [-4.89, 1.76, 44.77], [-3.12, 0.09, 44.67], [-3.92, 4.22, 44.67], [-5.74, 6.07, 44.59], [-1.77, 0.57, 42.68], [-7.09, 5.59, 42.59], [-1.54, 6.97, 42.6], [-7.27, -0.99, 42.49], [-5.68, 5.88, 40.6], [-3.92, 4.21, 40.5], [-3.13, 0.1, 40.5], [-4.94, 1.95, 40.41], [-7.32, -0.8, 38.51], [-6.3, 1.47, 38.42], [-7.1, 5.59, 38.43], [-1.72, 0.39, 38.32], [-4.92, 1.75, 36.44], [-3.14, 0.09, 36.35], [-3.93, 4.2, 36.34], [-5.75, 6.06, 36.23], [-1.73, 0.62, 34.37], [-0.64, 2.88, 34.13], [-1.54, 6.97, 34.27], [-7.27, -1.01, 34.14], [-5.88, 5.85, 31.95], [-4.29, 4.16, 32.6], [-3.44, -0.09, 32.56], [-5.04, 1.86, 31.97], [-11.4, 4.53, 53.23], [-9.84, 2.7, 52.56], [-9.1, -1.27, 52.58], [-10.71, 0.54, 53.27], [-8.1, 3.34, 51.0], [-0.67, 2.86, 51.07], [-1.55, 6.96, 50.95], [-2.48, 4.48, 50.8], [-10.46, 0.39, 48.97], [-8.69, -1.29, 48.81], [-9.48, 2.85, 48.84], [-11.3, 4.7, 48.74], [-2.56, 4.7, 46.85], [-6.3, 1.47, 46.77], [-0.75, 2.84, 46.77], [-8.07, 3.14, 46.66], [-11.24, 4.51, 44.77], [-9.47, 2.84, 44.67], [-8.68, -1.28, 44.67], [-10.5, 0.57, 44.59], [-8.12, 3.32, 42.68], [-0.74, 2.84, 42.59], [-6.3, 1.47, 42.6], [-2.51, 4.51, 42.49], [-10.44, 0.39, 40.6], [-8.68, -1.28, 40.5], [-9.48, 2.85, 40.5], [-11.29, 4.7, 40.41], [-2.56, 4.7, 38.51], [-1.54, 6.96, 38.42], [-0.75, 2.84, 38.43], [-8.07, 3.14, 38.32], [-11.24, 4.5, 36.47], [-9.47, 2.84, 36.33], [-8.67, -1.29, 36.33], [-10.5, 0.57, 36.23], [-8.11, 3.37, 34.32], [-7.01, 5.63, 34.13], [-6.32, 1.47, 34.23], [-2.49, 4.49, 34.19], [-10.69, 0.38, 31.92], [-9.09, -1.31, 32.56], [-9.85, 2.7, 32.51], [-11.49, 4.64, 31.96]], "relaxed_positions_A": [[-7.94, 0.92, 7.21], [-9.53, 1.83, 8.77], [-7.94, 0.92, 10.32], [-9.52, 1.83, 13.37], [-7.94, 0.92, 14.93], [-9.52, 1.83, 16.48], [-7.94, 0.92, 19.57], [-9.52, 1.83, 21.13], [-7.94, 0.92, 22.68], [-9.53, 1.83, 25.73], [-7.94, 0.92, 27.28], [-9.52, 1.85, 28.84], [-9.53, 3.67, 7.21], [-11.11, 4.58, 8.77], [-9.53, 3.67, 10.32], [-11.11, 4.58, 13.37], [-9.52, 3.67, 14.93], [-11.11, 4.58, 16.48], [-9.52, 3.67, 19.57], [-11.11, 4.58, 21.13], [-9.52, 3.67, 22.68], [-11.12, 4.59, 25.72], [-9.52, 3.67, 27.27], [-11.1, 4.59, 28.81], [-4.76, 0.92, 7.21], [-6.35, 1.83, 8.77], [-4.76, 0.92, 10.32], [-6.35, 1.83, 13.37], [-4.76, 0.92, 14.93], [-6.35, 1.83, 16.48], [-4.76, 0.92, 19.57], [-6.35, 1.83, 21.13], [-4.76, 0.92, 22.68], [-6.35, 1.84, 25.73], [-4.77, 0.93, 27.29], [-6.36, 1.84, 28.83], [-6.35, 3.67, 7.21], [-7.94, 4.58, 8.77], [-6.35, 3.67, 10.32], [-7.94, 4.58, 13.37], [-6.35, 3.67, 14.93], [-7.94, 4.58, 16.48], [-6.35, 3.67, 19.57], [-7.94, 4.58, 21.13], [-6.35, 3.67, 22.68], [-7.93, 4.6, 25.73], [-6.35, 3.68, 27.29], [-7.94, 4.59, 28.85], [-7.94, 6.42, 7.21], [-7.94, -0.92, 8.77], [-7.94, 6.42, 10.32], [-7.94, -0.92, 13.37], [-7.94, 6.42, 14.93], [-7.94, -0.92, 16.48], [-7.94, 6.42, 19.57], [-7.94, -0.92, 21.13], [-7.94, 6.42, 22.68], [-7.93, -0.91, 25.73], [-7.94, 6.43, 27.29], [-7.94, -0.91, 28.85], [-1.59, 0.92, 7.21], [-3.18, 1.83, 8.77], [-1.59, 0.92, 10.32], [-3.17, 1.83, 13.37], [-1.59, 0.92, 14.93], [-3.17, 1.83, 16.48], [-1.59, 0.92, 19.57], [-3.17, 1.83, 21.13], [-1.59, 0.92, 22.68], [-3.17, 1.84, 25.74], [-1.59, 0.92, 27.29], [-3.17, 1.84, 28.85], [-3.18, 3.67, 7.21], [-4.76, 4.58, 8.77], [-3.18, 3.67, 10.32], [-4.76, 4.58, 13.37], [-3.17, 3.67, 14.93], [-4.76, 4.58, 16.48], [-3.17, 3.67, 19.57], [-4.76, 4.58, 21.13], [-3.17, 3.67, 22.68], [-4.76, 4.59, 25.74], [-3.17, 3.67, 27.29], [-4.76, 4.58, 28.85], [-4.76, 6.42, 7.21], [-4.76, -0.92, 8.77], [-4.76, 6.42, 10.32], [-4.76, -0.92, 13.37], [-4.76, 6.42, 14.93], [-4.76, -0.92, 16.48], [-4.76, 6.42, 19.57], [-4.76, -0.92, 21.13], [-4.76, 6.42, 22.68], [-4.76, -0.91, 25.74], [-4.76, 6.42, 27.3], [-4.77, -0.89, 28.84], [-9.53, -1.83, 7.21], [-11.11, -0.92, 8.77], [-9.53, -1.83, 10.32], [-11.11, -0.92, 13.37], [-9.52, -1.83, 14.93], [-11.11, -0.92, 16.48], [-9.52, -1.83, 19.57], [-11.11, -0.92, 21.13], [-9.52, -1.83, 22.68], [-11.12, -0.91, 25.73], [-9.52, -1.83, 27.28], [-11.11, -0.92, 28.84], [-11.11, 0.92, 7.21], [-1.59, 4.58, 8.77], [-11.11, 0.92, 10.32], [-1.59, 4.58, 13.37], [-11.11, 0.92, 14.93], [-1.59, 4.58, 16.48], [-11.11, 0.92, 19.57], [-1.59, 4.58, 21.13], [-11.11, 0.92, 22.68], [-1.59, 4.59, 25.74], [-11.11, 0.92, 27.3], [-1.58, 4.59, 28.86], [-1.59, 6.42, 7.21], [-3.18, 7.33, 8.77], [-1.59, 6.42, 10.32], [-3.17, 7.33, 13.37], [-1.59, 6.42, 14.93], [-3.17, 7.33, 16.48], [-1.59, 6.42, 19.57], [-3.17, 7.33, 21.13], [-1.59, 6.42, 22.68], [-3.18, 7.33, 25.74], [-1.59, 6.42, 27.29], [-3.17, 7.34, 28.86], [-5.04, 1.77, 53.25], [-3.48, -0.06, 52.58], [-4.33, 4.21, 52.6], [-5.93, 6.03, 53.29], [-1.74, 0.58, 51.02], [-7.0, 5.6, 51.09], [-6.3, 1.45, 50.97], [-7.23, -1.03, 50.81], [-5.69, 5.88, 48.98], [-3.92, 4.2, 48.83], [-3.11, 0.09, 48.85], [-4.94, 1.94, 48.76], [-7.31, -0.81, 46.87], [-1.52, 6.95, 46.78], [-7.08, 5.58, 46.78], [-1.7, 0.37, 46.68], [-4.87, 1.75, 44.79], [-3.11, 0.08, 44.69], [-3.9, 4.21, 44.69], [-5.72, 6.06, 44.6], [-1.75, 0.56, 42.7], [-7.08, 5.58, 42.61], [-1.53, 6.96, 42.61], [-7.26, -1.0, 42.51], [-5.67, 5.87, 40.62], [-3.9, 4.2, 40.51], [-3.11, 0.09, 40.51], [-4.93, 1.94, 40.43], [-7.31, -0.81, 38.53], [-6.28, 1.45, 38.44], [-7.08, 5.58, 38.44], [-1.7, 0.37, 38.33], [-4.91, 1.74, 36.44], [-3.13, 0.08, 36.36], [-3.92, 4.19, 36.36], [-5.73, 6.06, 36.24], [-1.73, 0.61, 34.37], [-0.63, 2.87, 34.15], [-1.55, 6.95, 34.3], [-7.27, -1.02, 34.16], [-5.9, 5.84, 31.93], [-4.32, 4.16, 32.65], [-3.46, -0.09, 32.58], [-5.05, 1.88, 31.99], [-11.39, 4.52, 53.25], [-9.83, 2.69, 52.58], [-9.09, -1.28, 52.6], [-10.7, 0.53, 53.29], [-8.09, 3.33, 51.02], [-0.65, 2.85, 51.09], [-1.54, 6.95, 50.97], [-2.47, 4.47, 50.81], [-10.45, 0.38, 48.98], [-8.68, -1.3, 48.83], [-9.46, 2.84, 48.85], [-11.29, 4.69, 48.76], [-2.55, 4.69, 46.87], [-6.28, 1.45, 46.78], [-0.73, 2.83, 46.78], [-8.05, 3.12, 46.68], [-11.22, 4.5, 44.79], [-9.46, 2.83, 44.69], [-8.67, -1.29, 44.69], [-10.49, 0.56, 44.6], [-8.1, 3.31, 42.7], [-0.73, 2.83, 42.61], [-6.29, 1.46, 42.61], [-2.5, 4.5, 42.51], [-10.43, 0.38, 40.62], [-8.67, -1.29, 40.51], [-9.46, 2.83, 40.51], [-11.28, 4.69, 40.43], [-2.55, 4.69, 38.53], [-1.52, 6.95, 38.44], [-0.73, 2.83, 38.44], [-8.05, 3.12, 38.33], [-11.23, 4.49, 36.46], [-9.46, 2.82, 36.35], [-8.67, -1.3, 36.35], [-10.49, 0.56, 36.24], [-8.09, 3.38, 34.34], [-6.99, 5.63, 34.15], [-6.33, 1.45, 34.24], [-2.49, 4.48, 34.2], [-10.69, 0.38, 31.92], [-9.12, -1.32, 32.61], [-9.86, 2.7, 32.57], [-11.49, 4.64, 32.0]], "largest_force_eV_per_A": 0.05}, "run_times": ["structure search with the learned potential PET-MAD and D3 (220 atoms): 270 s on 16 vCPUs (AMD EPYC).", "r²SCAN+rVV10 potentials and edges of a bulk crystal in our DFT code, 2 runs (6 to 8 atoms): 5 to 6 s each on 16 vCPUs (AMD EPYC, Intel Xeon).", "HSE06 band edges of a bulk crystal in our DFT code, 2 runs (6 to 8 atoms): 6 to 9 s each on 16 vCPUs (AMD EPYC).", "r²SCAN+rVV10 relaxation of a slab in our DFT code, 3 runs (88 to 220 atoms): 35 to 286 s each on 16 vCPUs (AMD EPYC).", "r²SCAN+rVV10 single point of a slab in our DFT code (220 atoms): 272 s on 60 vCPUs (Intel Xeon).", "r²SCAN+rVV10 single point of a slab in our DFT code, 2 runs (88 to 132 atoms): 67 to 69 s each on 16 vCPUs (AMD EPYC, Intel Xeon)."]}